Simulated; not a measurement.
{"title": "Diffusion of Ge through ordered Ti₂CN, as an interstitial", "series": ["Ge in conducting nitrides, between the sites", "Guests in ordered Ti₂CN, between the sites"], "method": "Plane-wave PAW DFT in our DFT code, in a neutral periodic cell of the ideal crystal, of fixed size, at 0 K, with no zero-point energy or spin–orbit coupling. The learned potential PET-OMat-S 1.0 proposed starting structures, and gives none of the values. r²SCAN relaxed them with quicker settings: a 2×2×2 k-mesh, a smearing of 0.2 eV, coarser grids, larger cores for a host's late metals, and plane waves that fade out around 390 eV. r²SCAN's energies are single points at those structures, on a 6×6×6 mesh (interpolated from a coarser one) with that cutoff at 510 eV and a search for lower electronic and magnetic states, and are extrapolated from a smearing of 0.1 eV to none. PBEsol, RPBE and optB86b-vdW gave single points on the coarse mesh, with spin only where r²SCAN has moments and with those structures stretched to each one's own lattice, and take r²SCAN's correction for the mesh.", "search": "The potential found 34 forms and tried 152 paths between them. r²SCAN then made 21 relaxations, screened the saddles that could matter by single points, and made 9 climbing-image elastic bands, from bent starts. No saddle's vibrations were calculated. The search lets the guest push out a host atom that stays near, but adds no other defect to the ideal crystal. This is diffusion through the perfect lattice, while in a real film grain boundaries are often much faster.", "definitions": "The migration barrier is the highest saddle of the lowest path found on which the guest can travel without end, over the defect's lowest form. The highest saddle over the guest's own element is the solution energy plus the barrier. The guest comes from diamond-cubic Ge. The host's formation energy takes its carbon from diamond. A relaxation volume is by how much the defect would swell the crystal at a fixed shape (which the bulk modulus also assumes), and directions are on the conventional cell's three axes.", "known_errors": "Interstitials' barriers in compounds haven't been checked against measurements. In tests, a final mesh 1.6 times as dense moved 9 barriers by 0.01 eV on average (0.4% of their size, and 0.03 eV at most), and 21 vacancies' formation energies by 0.03 eV on average (1.4% of their size, and 0.13 eV at most). Cells of twice the size moved 14 barriers by 0.09 eV on average (3.0% of their size, and 0.39 eV at most), and 12 vacancies' formation energies by 0.07 eV on average (2.3% of their size, and 0.29 eV at most). VASP in our DFT code's place moved 7 barriers by 0.01 eV on average (0.3% of their size, and 0.02 eV at most), and 4 vacancies' formation energies by 0.01 eV on average (0.3% of their size, and 0.02 eV at most). The search can miss a lower path or form. Of 53 routes that a test searched again, twice as hard and with other potentials, 4 ended with a saddle or a resting form over 0.1 eV lower, and 2 with one that much higher, by up to 23% of the barrier. ", "host": {"name": "ordered Ti₂CN", "structure": "rock salt with C and N in the γ-LiFeO₂ order, as a model of the random alloy", "space_group": "I4_1/amd (141)", "r²SCAN lattice constants, Å": [4.272, 4.272, 8.582], "r²SCAN bulk modulus, GPa": 280, "supercell": "128 sites, at least 12.08 Å from their images", "formation energy, eV per atom": {"r²SCAN": -1.54, "PBEsol": -1.47, "RPBE": -1.24, "optB86b-vdW": -1.49}, "r²SCAN mean Bader charges, e": {"Ti": 1.83, "C": -1.9, "N": -1.76}}, "values": {"migration barrier, eV": {"r²SCAN": 1.98, "PBEsol": 2.21, "RPBE": 2.0, "optB86b-vdW": 2.12}, "solution energy, eV": {"r²SCAN": 9.02, "PBEsol": 8.48, "RPBE": 8.38, "optB86b-vdW": 8.57}, "highest saddle over the guest's own element, eV": {"r²SCAN": 11.0, "PBEsol": 10.7, "RPBE": 10.39, "optB86b-vdW": 10.7}, "directions": "That barrier is for travel along [1 0 0] or any equivalent.", "migration barrier within the (0 0 1) plane or any equivalent, eV": {"r²SCAN": 2.92, "PBEsol": 3.13, "RPBE": 2.86, "optB86b-vdW": 3.0}, "migration barrier in all three dimensions, eV": {"r²SCAN": 3.12, "PBEsol": 3.25, "RPBE": 3.01, "optB86b-vdW": 3.14}, "with the guest never resting on a host atom's site": {"lowest such form over the lowest of all, eV": {"r²SCAN": 1.25, "PBEsol": 1.42, "RPBE": 1.29, "optB86b-vdW": 1.4}, "migration barrier from that form, eV": {"r²SCAN": 0.73, "PBEsol": 0.79, "RPBE": 0.72, "optB86b-vdW": 0.72}}, "agreement": "r²SCAN, PBEsol, RPBE and optB86b-vdW put the migration barrier from 1.98 to 2.21 eV, a spread of 12% of r²SCAN's value."}, "rates": {"about": "Each is log₁₀ of a rate in s⁻¹, as ν exp(−E/kT) with that functional's energy. ν is 3.3 THz, the frequency in a sine-shaped well of the limiting hop's r²SCAN height, length and mass. That leaves out the entropy and the number of equivalent hops, which can add two or more decades, and an error of 0.1 eV is 0.75 decades at 400 °C.", "one interstitial's passages over the highest saddle": {"100 °C": {"r²SCAN": -14.2, "PBEsol": -17.4, "RPBE": -14.5, "optB86b-vdW": -16.2}, "400 °C": {"r²SCAN": -2.3, "PBEsol": -4.1, "RPBE": -2.5, "optB86b-vdW": -3.4}, "800 °C": {"r²SCAN": 3.2, "PBEsol": 2.1, "RPBE": 3.1, "optB86b-vdW": 2.5}}}, "the lowest form, in r²SCAN": {"form": "The guest is on a site of N, 0.06 Å from its centre. An atom of N (3.2 Å from the guest) stands on a site of C. An atom of C (1.9 Å from the guest) lies off the sites, 1.41 Å from an atom of C.", "guest's nearest atoms' distances, Å": {"C": [1.85], "Ti": [2.33, 2.34, 2.36, 2.37]}, "guest's Bader charge, e": -0.51, "guest's Bader volume, Å³": 14.7, "guest's moment, μB": 0.0, "relaxation volume, Å³": 21.9, "atoms around the guest (x y z from it, Å)": "C 1.24 0.69 -1.19; Ti -0.03 -2.33 0.06; Ti -0.01 0.06 2.34; Ti -2.36 0.05 -0.01; Ti 0.05 2.37 -0.03; Ti -0.17 -0.08 -2.40; Ti 2.42 -0.06 0.23; C 2.09 0.04 -2.13; C 2.15 -2.11 0.03; C -2.17 -2.10 0.01; C -0.01 -2.11 2.17; N -0.03 -2.12 -2.18; N -2.16 0.06 2.17; C -2.14 2.20 0.00; C 0.00 2.21 2.16; C -2.21 0.04 -2.17; N 2.17 0.04 2.23; N -0.12 2.32 -2.25; N 2.24 2.34 0.15"}, "the highest saddle, in r²SCAN": {"on a hop in which": "the guest moves 2.14 Å", "guest's nearest atoms' distances, Å": {"N": [1.8], "C": [1.84, 2.19, 2.19], "Ti": [2.13]}, "guest's Bader charge, e": 1.11, "guest's Bader volume, Å³": 9.2, "guest's moment, μB": 0.0, "relaxation volume, Å³": 22.8, "atoms around the guest (x y z from it, Å)": "N -1.68 0.00 -0.66; C 0.66 0.00 1.71; Ti 1.53 0.00 -1.48; C 0.69 1.97 -0.67; C 0.69 -1.97 -0.67; Ti -1.62 0.00 1.74; Ti 0.68 2.17 1.53; Ti 0.67 -2.18 1.53; Ti -1.52 2.21 -0.69; Ti -1.52 -2.21 -0.69; N -1.49 2.13 1.53; N -1.49 -2.13 1.53; N 0.55 0.00 -3.06; N 3.12 0.00 -0.53; Ti 2.85 0.00 1.57; Ti -1.52 0.00 -2.88"}, "path": {"about": "Energies here are r²SCAN's with the quicker settings, over form A, which is the lowest with the final ones. These hops can be repeated without end, and each round advances the guest by 2.14 Å along [1 0 0] on average.", "forms": {"A": {"energy, eV": 0.0, "form": "The guest is on a site of N, 0.06 Å from its centre. An atom of N (3.2 Å from the guest) stands on a site of C. An atom of C (1.9 Å from the guest) lies off the sites, 1.41 Å from an atom of C."}, "B": {"energy, eV": 1.18, "form": "The guest lies off the sites, 1.84 Å from the nearest."}}, "hops": [{"from": "B", "to": "B", "in which": "the guest moves 2.14 Å", "top, eV": 1.95}]}, "run_times": ["r²SCAN relaxation of the perfect supercell, in our DFT code (128 atoms): 63 s on 16 vCPUs (AMD EPYC).", "r²SCAN single points at the full cutoff, on the fine mesh with a search for lower electronic states, and on the coarse mesh, in our DFT code (128 atoms): 909 s on 16 vCPUs (AMD EPYC).", "single points in PBEsol, RPBE, optB86b-vdW, in our DFT code (128 atoms): 143 s on 8 vCPUs (AMD EPYC).", "relaxations of a reference crystal or molecule in each functional, in our DFT code, 10 runs (2 to 8 atoms): 5 to 119 s each on 8 vCPUs (AMD EPYC).", "a search for forms and paths with the learned potential PET-OMat-S 1.0, which only proposes structures, 2 runs (129 atoms): 2,425 to 2,816 s each on 8 vCPUs (AMD EPYC).", "a stretch of the search for the lowest path, which is many r²SCAN relaxations and elastic bands, in our DFT code (129 atoms): 212 s on one H100.", "r²SCAN single points at the full cutoff, on the fine mesh with a search for lower electronic states, and on the coarse mesh, in our DFT code, 6 runs (129 atoms): 38 to 46 s each on one H100.", "single points in PBEsol, RPBE, optB86b-vdW, in our DFT code (129 atoms): 39 s on one H100."]}